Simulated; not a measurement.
{"material": "R-3m TlSbTe₂(01-12) on C2/c VS₄(11-1)", "family": "junctions of semiconductors and insulators", "design": {"substrate": "VS4", "film": "TlSbTe2", "fit": 1}, "method": "One abrupt interface between two stoichiometric slabs in vacuum, at 0 K, with the film strained to the substrate. Indices are on the axes of each space group's standard setting. Each crystal was relaxed beforehand in r²SCAN+rVV10 in VASP. The learned potential PET-MAD ranked its faces and endings, and with D3 chose the arrangement, and but for magnetic metals and some other magnets set the film's thinning and inner displacements and each slab's far face, which DFT holds as they are. r²SCAN+rVV10 in our DFT code (PAW, 480 eV, dipole correction) relaxed up to 6 Å on each side of the interface, and the same atoms of each slab alone, for up to three pairs of endings. The values are those of the pair with the highest work of separation less the cost of its two cuts, which is the potential's. Band edges are those of the unstrained bulk crystals in HSE06, plus any spin–orbit shift, lined up by the atoms' potentials in each slab's middle, and followed to the interface along any field there. The spin–orbit shifts of TlSbTe₂ are HSE06's own, on that build. They're how far the whole zone's edges move, against the mean potential, when the coupling is turned on.", "check_against_measurements": {"summary": "The valence offsets were compared with published measurements on 103 pairs, whatever face was measured, and the conduction offsets on 40, many of them derived from measured gaps. They were 0.91 and 0.93 eV off (root mean square). Half of the valence offsets were within 0.38 eV, but 19 missed by over 1 eV, and the worst by 3.9 eV. Sorted afterwards, those with a face that is said to be made neutral by a partly filled plane, or with a warning of a field, did no better than predicting no change, and those with a gap of over 6 eV were about 1.2 eV off. The work and the dipole are unchecked. About a fifth of the library was added after this comparison: most of its magnets, ordered alloys and semimetals, every crystal of over 24 atoms, and those with Pr, Nd or a noble gas.", "properties": {"valence offset": {"bar": "missed, with a mean error in a change of 0.92 eV, against a bar of 0.35 and 1.76 for predicting no change", "least_change_taken_as_resolved": "0.95 eV"}, "conduction offset": {"bar": "missed, with a mean error in a change of 0.70 eV, against a bar of 0.35 and 1.42 for predicting no change", "least_change_taken_as_resolved": "0.95 eV"}}}, "known_limit": "Our DFT code often warns that a k-mesh, which is shifted off Γ, lacks the crystal's symmetry. For 107 bulk crystals with that warning, the HSE06 gaps were within 0.1 eV of VASP's. Its effect on the slabs is untested.", "warnings": ["Nothing tests how far the two crystals would react in time, or whether this interface could be grown. Other faces, endings or oxygen contents can give very different values."], "caution": "Some of these results are doubtful; see the notes after them.", "substrate": {"formula": "VS4", "space_group": "C2/c", "lattice_lengths_A": [12.632, 10.431, 6.786], "face": "(11-1)", "cells_in_the_ending": 1, "outer_planes_before_relaxing": "S₃, S₂ at 0.6 Å, S₃ at 1.1 Å, V₄ at 1.9 Å", "on_the_relaxed_bare_face": "each element's outermost atom lies at a depth of 0.0 Å for S and 1.9 Å for V", "hse06_gap_eV": 1.55, "r2scan_rvv10_gap_without_spin_orbit_coupling_eV": 1.04, "spin_orbit_coupling_included": false, "bare_ionisation_energy_eV": 5.35, "bare_electron_affinity_eV": 3.8}, "film": {"formula": "TlSbTe2", "space_group": "R-3m", "lattice_lengths_A": [4.449, 4.449, 23.265], "face": "(01-12)", "cells_in_the_ending": 1, "outer_planes_before_relaxing": "Te, TlSb at 1.8 Å (the cut goes through a plane of Te₂, and leaves it partly filled, with Te)", "on_the_relaxed_bare_face": "each element's outermost atom lies at a depth of 0.0 Å for Te, 1.1 Å for Tl and 1.3 Å for Sb", "note": "The lattice lengths are the unstrained crystal's, and the bare levels the strained film's.", "hse06_gap_eV": null, "r2scan_rvv10_gap_without_spin_orbit_coupling_eV": 0.17, "spin_orbit_coupling_included": true, "bare_ionisation_energy_eV": null, "bare_electron_affinity_eV": null}, "fit": "2 cells of TlSbTe₂(01-12) on 1 of VS₄(11-1), with [01-1-1] along [1-10], in 73.8 Å² and 136 atoms; the film is strained by +3.0% and −1.4% in the plane and −0.9% along its normal", "values": {"valence_offset_eV": null, "conduction_offset_eV": null, "work_of_separation_J_per_m2": 0.31, "shortest_distance_across_A": 3.1, "interface_dipole_eV": 0.01, "alignment": null}, "standard_errors": {}, "definitions": {"valence_offset_eV": "The film's valence edge less the substrate's.", "conduction_offset_eV": "The film's conduction edge less the substrate's.", "work_of_separation_J_per_m2": "The energy to part the interface into two relaxed slabs, with the film still strained.", "shortest_distance_across_A": "The shortest distance between an atom of the substrate and one of the film.", "interface_dipole_eV": "How far joining raises the film's levels against the substrate's, from where a common vacuum level puts them."}, "search": ["the learned potential PET-MAD, with D3's dispersion, relaxed 32 placings, and has a work of separation of 0.31 J/m² for this one", "VS₄ ends, before relaxing and in one cell of its face, in S₃, S₂ at 0.6 Å, S₃ at 1.1 Å, V₄ at 1.9 Å", "TlSbTe₂ ends, before relaxing and in one cell of its face, in Te, TlSb at 1.8 Å (the cut goes through a plane of Te₂, and leaves it partly filled, with Te)"], "other_endings": [], "bonding": "shortest distance across 3.10 Å (Te–S, the film's atom first); contacts within 1.17 times their covalent radii and 0.7 Å of both atoms' shortest: none", "structure": {"cell_A": [[8.191, 0.0, 0.0], [0.386, 9.016, 0.0], [0.0, 0.0, 60.48]], "symbols": "S S S S S S S S V V V V S S S S S S S S S S S S S S S S V V V V S S S S S S S S S S S S S S S S V V V V S S S S S S S S S S S S S S S S V V V V S S S S S S S S Te Tl Sb Te Te Tl Sb Te Te Tl Sb Te Te Tl Sb Te Te Tl Sb Te Te Tl Sb Te Te Tl Sb Te Te Tl Sb Te Te Tl Sb Te Te Tl Sb Te Te Tl Sb Te Te Tl Sb Te Te Tl Sb Te Te Tl Sb Te", "substrate_atoms": 80, "positions_from_the_learned_potential_A": [[8.23, 4.47, 6.51], [1.7, 1.77, 6.51], [4.49, 8.75, 6.54], [3.17, 3.03, 7.09], [5.24, 5.63, 7.15], [7.13, 3.15, 7.58], [3.03, 7.84, 7.61], [7.68, 7.79, 7.62], [7.26, 5.57, 8.38], [1.18, 3.15, 8.37], [2.95, 1.05, 8.39], [5.44, 7.63, 8.4], [5.03, 5.41, 9.16], [1.48, 5.37, 9.16], [5.19, 1.03, 9.18], [7.47, 7.57, 9.62], [0.95, 1.18, 9.67], [8.23, 4.45, 10.23], [2.45, 2.43, 10.24], [4.46, 8.75, 10.26], [1.91, 7.7, 12.05], [3.53, 5.01, 12.06], [5.95, 3.01, 12.07], [5.02, 6.27, 12.6], [7.11, 8.91, 12.66], [0.79, 6.42, 13.13], [4.52, 2.08, 13.14], [0.98, 2.04, 13.18], [0.93, 8.84, 13.91], [3.04, 6.4, 13.91], [4.82, 4.32, 13.92], [6.93, 1.88, 13.93], [6.88, 8.68, 14.66], [3.34, 8.64, 14.69], [7.07, 4.29, 14.7], [0.75, 1.81, 15.18], [2.84, 4.45, 15.24], [1.91, 7.71, 15.77], [4.33, 5.71, 15.78], [5.95, 3.01, 15.79], [3.46, 1.95, 17.68], [5.47, 8.28, 17.69], [7.89, 6.27, 17.69], [6.57, 0.52, 18.23], [0.47, 3.16, 18.28], [2.34, 0.67, 18.76], [6.46, 5.34, 18.77], [2.92, 5.31, 18.8], [2.48, 3.09, 19.54], [4.59, 0.65, 19.54], [6.76, 7.58, 19.55], [0.67, 5.15, 19.55], [0.24, 2.93, 20.28], [4.89, 2.89, 20.32], [0.82, 7.56, 20.33], [2.68, 5.08, 20.8], [4.78, 7.71, 20.86], [3.46, 1.96, 21.4], [6.27, 8.97, 21.4], [7.89, 6.28, 21.41], [5.27, 5.23, 23.23], [6.91, 2.54, 23.25], [1.11, 0.51, 23.24], [0.24, 3.8, 23.75], [2.25, 6.38, 23.96], [4.2, 3.95, 24.37], [8.26, 8.64, 24.38], [4.7, 8.58, 24.22], [4.34, 6.4, 25.09], [6.47, 3.96, 25.09], [8.22, 1.87, 25.11], [2.52, 8.44, 25.1], [2.16, 6.26, 26.0], [6.79, 6.22, 25.78], [2.28, 1.84, 25.82], [4.58, 8.43, 26.28], [6.27, 2.02, 26.46], [5.37, 5.31, 26.92], [7.77, 3.29, 26.97], [1.18, 0.57, 26.95], [7.62, 7.95, 53.97], [4.78, 8.03, 52.37], [0.27, 5.63, 52.29], [1.82, 7.88, 50.38], [6.25, 5.72, 50.45], [3.32, 5.6, 48.61], [7.7, 7.86, 48.59], [0.48, 5.56, 46.84], [5.09, 7.88, 46.7], [2.23, 7.85, 44.96], [6.23, 5.59, 44.96], [7.55, 7.82, 43.22], [3.78, 5.63, 43.07], [0.91, 5.59, 41.34], [5.11, 7.85, 41.34], [6.24, 5.56, 39.6], [2.66, 7.88, 39.45], [7.99, 7.85, 37.72], [3.8, 5.59, 37.72], [5.12, 7.82, 35.98], [1.35, 5.63, 35.83], [6.97, 5.64, 33.97], [2.63, 7.81, 34.1], [3.93, 5.47, 32.54], [0.34, 7.84, 31.99], [6.37, 5.67, 30.12], [2.11, 5.61, 30.41], [3.82, 7.76, 29.28], [7.42, 3.44, 53.97], [4.58, 3.52, 52.37], [0.07, 1.12, 52.29], [1.63, 3.37, 50.38], [6.06, 1.21, 50.45], [3.13, 1.09, 48.61], [7.5, 3.36, 48.59], [0.28, 1.06, 46.84], [4.9, 3.37, 46.7], [2.03, 3.34, 44.96], [6.03, 1.08, 44.96], [7.36, 3.31, 43.22], [3.59, 1.12, 43.07], [0.72, 1.08, 41.34], [4.91, 3.34, 41.34], [6.05, 1.06, 39.6], [2.47, 3.37, 39.45], [7.79, 3.34, 37.72], [3.6, 1.08, 37.72], [4.93, 3.31, 35.98], [1.16, 1.12, 35.83], [6.76, 1.13, 33.96], [2.48, 3.29, 34.1], [3.72, 1.01, 32.53], [0.19, 3.33, 31.95], [6.1, 1.18, 30.04], [1.94, 1.18, 30.33], [3.49, 3.29, 29.07]], "relaxed_positions_A": [[8.23, 4.47, 6.51], [1.7, 1.77, 6.51], [4.49, 8.75, 6.54], [3.17, 3.03, 7.09], [5.24, 5.63, 7.15], [7.13, 3.15, 7.58], [3.03, 7.84, 7.61], [7.68, 7.79, 7.62], [7.26, 5.57, 8.38], [1.18, 3.15, 8.37], [2.95, 1.05, 8.39], [5.44, 7.63, 8.4], [5.03, 5.41, 9.16], [1.48, 5.37, 9.16], [5.19, 1.03, 9.18], [7.47, 7.57, 9.62], [0.95, 1.18, 9.67], [8.23, 4.45, 10.23], [2.45, 2.43, 10.24], [4.46, 8.75, 10.26], [1.91, 7.7, 12.05], [3.53, 5.01, 12.06], [5.95, 3.01, 12.07], [5.02, 6.27, 12.6], [7.11, 8.91, 12.66], [0.79, 6.42, 13.13], [4.52, 2.08, 13.14], [0.98, 2.04, 13.18], [0.93, 8.84, 13.91], [3.04, 6.4, 13.91], [4.82, 4.32, 13.92], [6.93, 1.88, 13.93], [6.88, 8.68, 14.66], [3.34, 8.64, 14.69], [7.07, 4.29, 14.7], [0.75, 1.81, 15.18], [2.84, 4.45, 15.24], [1.91, 7.71, 15.77], [4.33, 5.71, 15.78], [5.95, 3.01, 15.79], [3.46, 1.95, 17.68], [5.47, 8.28, 17.69], [7.89, 6.27, 17.69], [6.57, 0.52, 18.23], [0.47, 3.16, 18.28], [2.34, 0.67, 18.76], [6.46, 5.34, 18.77], [2.92, 5.31, 18.8], [2.48, 3.09, 19.54], [4.59, 0.65, 19.54], [6.76, 7.58, 19.55], [0.67, 5.15, 19.55], [0.24, 2.93, 20.28], [4.89, 2.89, 20.32], [0.82, 7.56, 20.33], [2.68, 5.08, 20.8], [4.78, 7.71, 20.86], [3.46, 1.96, 21.4], [6.27, 8.97, 21.4], [7.89, 6.28, 21.41], [5.3, 5.22, 23.28], [6.91, 2.53, 23.32], [1.13, 0.52, 23.28], [0.23, 3.79, 23.81], [2.28, 6.39, 23.97], [4.2, 3.95, 24.41], [8.3, 8.63, 24.41], [4.73, 8.57, 24.29], [4.34, 6.39, 25.13], [6.47, 3.95, 25.15], [8.23, 1.86, 25.16], [2.54, 8.43, 25.15], [2.15, 6.25, 26.0], [6.79, 6.21, 25.88], [2.3, 1.83, 25.87], [4.56, 8.4, 26.35], [6.29, 2.0, 26.51], [5.36, 5.27, 26.97], [7.79, 3.28, 27.02], [1.19, 0.57, 27.0], [7.62, 7.94, 54.0], [4.78, 8.01, 52.39], [0.27, 5.61, 52.31], [1.82, 7.86, 50.41], [6.25, 5.7, 50.47], [3.32, 5.58, 48.63], [7.7, 7.85, 48.61], [0.48, 5.55, 46.87], [5.09, 7.86, 46.72], [2.22, 7.83, 44.99], [6.22, 5.57, 44.99], [7.55, 7.8, 43.25], [3.78, 5.61, 43.1], [0.91, 5.58, 41.36], [5.11, 7.83, 41.36], [6.24, 5.55, 39.62], [2.66, 7.86, 39.47], [7.99, 7.83, 37.74], [3.8, 5.57, 37.74], [5.12, 7.8, 36.0], [1.35, 5.61, 35.85], [7.01, 5.68, 33.91], [2.66, 7.81, 34.15], [3.95, 5.47, 32.58], [0.4, 7.83, 31.96], [6.29, 5.59, 30.05], [2.12, 5.71, 30.45], [3.87, 7.76, 29.3], [7.42, 3.43, 54.0], [4.58, 3.5, 52.39], [0.07, 1.1, 52.31], [1.63, 3.35, 50.41], [6.05, 1.19, 50.47], [3.13, 1.08, 48.63], [7.5, 3.34, 48.61], [0.28, 1.04, 46.87], [4.9, 3.36, 46.72], [2.03, 3.32, 44.99], [6.03, 1.07, 44.99], [7.36, 3.29, 43.25], [3.59, 1.1, 43.1], [0.72, 1.07, 41.36], [4.91, 3.32, 41.36], [6.04, 1.04, 39.62], [2.47, 3.36, 39.47], [7.79, 3.32, 37.74], [3.6, 1.07, 37.74], [4.93, 3.29, 36.0], [1.16, 1.1, 35.85], [6.8, 1.15, 33.91], [2.51, 3.29, 34.14], [3.75, 1.0, 32.56], [0.23, 3.33, 31.94], [5.98, 1.16, 29.95], [1.93, 1.28, 30.4], [3.55, 3.28, 29.11]], "largest_force_eV_per_A": 0.037}, "notes_on_the_results": {"warnings": ["TlSbTe₂'s bare levels, and so the dipole, are those of its partly filled plane, and may be far from a real surface's. So may the line-up, where the crystals hardly bond.", "Over the whole zone, and with spin–orbit coupling, HSE06 leaves TlSbTe₂ next to no gap, so it has no band edges to line up.", "The joined cell has rearranged, moving an atom of Tl in TlSbTe₂ by 2.4 Å, and another search could end elsewhere.", "Alone, the slab of TlSbTe₂ has rearranged, moving an atom of Tl by 2.3 Å, much as in the joined cell. Its bare levels are that slab's, and the work is measured against it."], "why_null": "Values of hse06_gap_eV, bare_ionisation_energy_eV, bare_electron_affinity_eV, valence_offset_eV, conduction_offset_eV and alignment that aren't known to be sound are left out."}, "run_times": ["structure search with the learned potential PET-MAD and D3 (136 atoms): 259 s on 16 vCPUs (AMD EPYC).", "r²SCAN+rVV10 potentials and edges of a bulk crystal in our DFT code, 2 runs (4 to 20 atoms): 5 to 10 s each on 16 vCPUs (AMD EPYC, Intel Xeon).", "HSE06 band edges of a bulk crystal in our DFT code, 2 runs (4 to 20 atoms): 8 to 15 s each on 16 vCPUs (AMD EPYC, Intel Xeon).", "r²SCAN+rVV10 relaxation of a slab in our DFT code, 3 runs (56 to 136 atoms): 37 to 489 s each on 16 vCPUs (AMD EPYC, Intel Xeon).", "r²SCAN+rVV10 single point of a slab in our DFT code, 3 runs (56 to 136 atoms): 75 to 401 s each on 16 vCPUs (AMD EPYC, Intel Xeon).", "HSE06 band edges of VS₄, at listed points and over the zone, in our DFT code (20 atoms): 30 s on 16 vCPUs (AMD EPYC).", "HSE06 band edges of TlSbTe₂, at listed points and over the zone, in our DFT code (4 atoms): 15 s on 16 vCPUs (AMD EPYC).", "HSE06 band edges of TlSbTe₂ over the zone, without and with spin–orbit coupling, each started from r²SCAN, in our DFT code (4 atoms): 161 s on 16 vCPUs (Intel Xeon)."]}